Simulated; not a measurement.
{"formula": "Ba3Zr2S6", "space_group": "R-3c", "property": "orbital make-up of the electronic states", "method": {"name": "r²SCAN+rVV10, with Löwdin's projections of the states", "program": "our DFT code", "known_error": "In our tests on 61 crystals, our DFT code and VASP agreed within 0.05 eV on a centre and 1 point on a share nine times in ten, but another choice of orbitals often changes a share by 10 to 60% of itself, and typically moves a centre by 0.1 eV, or by 0.3 for an early metal's d and 0.7 for a metal's p."}, "notes": ["Our DFT code projects the states on free atoms' orbitals, made orthogonal by Löwdin's method, and our own script averages over energy, so counts and shares are approximate.", "A shell's centre is the mean energy of the middle 80% of its filled states, over all its element's atoms, and its marks are the means around their 10% and 90% points. Its count includes its share of the bonds, so a formally empty shell has one too.", "Energies are from the Fermi level, and states are counted down to −17 eV. A shell may have gaps between its marks, so its centre is a mean and needn't be a level. Weight in a distant band can pull a mark far out, and the centre too.", "Densities of states are of both spins, and are converged to about 5%, except beside narrow peaks and in dips. Those at the Fermi level are averaged over about 0.1 eV, so beside a steep edge they take in its tail.", "The rest of the states lies in shells that aren't named, such as most elements' outer s, or in no orbital, as between the atoms. Most metals' empty p shells aren't projected on, so their neighbours' counts and shares take in part of that weight.", "The empty d shell of Ba is projected on for the shares, and not for the counts.", "The d shell of Ba is wide enough to take in part of the neighbours' states, so its weight at the Fermi level can be too high.", "These states are calculated without spin–orbit coupling, which would split Ba 5p."], "structure": {"cell": {"a": 12.122, "c": 13.185}, "sites": [["Ba", "18e", 0.3803, 0, 0.25], ["Zr", "6a", 0, 0, 0.25], ["Zr", "6b", 0, 0, 0], ["S", "36f", 0.0261, 0.1788, 0.3794]], "relaxed_in": "r²SCAN+rVV10", "starting_structure": "a guess, made by putting other elements into another crystal's structure, and relaxing or resizing it with learned potentials"}, "values": {"filled_shells": {"Ba 5p": {"electrons_per_atom": 6.0, "centre_eV": -14.25, "lower_mark_eV": -15.1, "upper_mark_eV": -13.2}, "Zr 4d": {"electrons_per_atom": 2.9, "centre_eV": null, "lower_mark_eV": null, "upper_mark_eV": -0.4}, "S 3p": {"electrons_per_atom": 5.0, "centre_eV": -4.25, "lower_mark_eV": -5.5, "upper_mark_eV": -3.0}}, "states_at_the_fermi_level_per_eV_per_atom": 0.23, "mean_states_per_eV_per_atom_in_ranges_from_the_fermi_level": {"−1.5 to 0 eV": 0.12, "−0.3 to 0 eV": 0.27, "0 to 0.3 eV": 0.33, "0 to 1.5 eV": 0.52}, "shares_at_the_fermi_level_percent": {"Zr 4d": 53, "Ba 5d": 31, "S 3p": 9, "the rest": 7}, "states_at_the_fermi_level_per_eV_per_atom_of_its_element": {"Ba 5d": 0.26, "Zr 4d": 0.68, "S 3p": 0.039}}, "ground_state": {"method": "r²SCAN+rVV10", "program": "our DFT code", "energy_above_hull_meV_per_atom": 0, "magnetic_order": "none"}, "notes_on_the_results": {"notes": ["Part of Zr 4d lies far down, among the s bands, which pull its lower mark down to −10.7 eV, and can pull its centre too, which comes out at −4.24 eV, so neither is given as a value.", "Within 1.5 eV of the Fermi level the density of states, per eV and atom and averaged over about 0.1 eV, is highest (0.99) at +0.75 eV. It stays above half of that from +0.28 to +1.08 eV. Unaveraged, it is under 0.002, as in a gap or a very light band, from about −2.47 to −1.07 eV."]}, "run_times": {"this_property": ["Our DFT code, r²SCAN+rVV10 single point with density of states, 2 runs (22 atoms, 5×5×5 k-mesh, 8×8×8 k-mesh for the density of states): 47 to 49 s each on 16 vCPUs (AMD EPYC).", "Of these, the runs added for the analysis of the shells (methods run: r²SCAN+rVV10) used 13 vCPU-minutes.", "Of these, the runs added for the analysis of the Fermi level (methods run: r²SCAN+rVV10) used 13 vCPU-minutes.", "A calculation may also rest on runs that weren't added for it."]}}